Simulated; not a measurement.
{"formula": "CaCu5In2", "space_group": "Immm", "property": "Bader charges", "method": {"name": "r²SCAN, with Bader's analysis of the density", "program": "our DFT code", "known_error": "In our tests on over 100 crystals, our DFT code's and VASP's mean charges of an element differed by 0.01 e in the median, and by about 0.3 e at most, in perchlorates, where our DFT code's match a calculation with all the electrons."}, "notes": ["Sites are numbered by element in the order of the structure's list, and are given only where an element's atoms differ by 0.05 e or more.", "A Bader charge is not an oxidation state: in a salt it's usually smaller, and in an alloy it also counts how the atoms share the space.", "Our own script averages the atoms' charges, and gives any maximum of the density on a bond between two like atoms of a non-metal or metalloid to those atoms.", "Electrons between the atoms, as in an electride, count as an atom's unless the density has a maximum there."], "values": {"mean_charges_e": {"Ca": 1.39, "Cu": -0.32, "In": 0.11}, "charges_of_unlike_sites_e": {"Cu1": -0.15, "Cu2": -0.36}, "mean_basin_volumes_Å3": {"Ca": 14.1, "Cu": 16.1, "In": 22.8}}, "structure": {"cell": {"a": 3.821, "b": 6.591, "c": 11.149}, "sites": [["Ca", "2a", 0, 0, 0], ["Cu", "2d", 0.5, 0, 0.5], ["Cu", "8l", 0, 0.1825, 0.3907], ["In", "4j", 0.5, 0, 0.2524]], "relaxed_in": "r²SCAN", "starting_structure": "a guess, made by putting other elements into a known structure and scaling its cell"}, "ground_state": {"method": "r²SCAN", "program": "our DFT code", "energy_above_hull_meV_per_atom": 159, "magnetic_order": "none"}, "run_times": {"this_property": ["Our DFT code, r²SCAN single point with Bader charges (8 atoms, 648 k-points): 31 s on 4 vCPUs (AMD EPYC)."]}}